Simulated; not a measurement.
{"reaction": "RhH(PF3)3 + SiH2Cl2 → RhH2(SiHCl2)(PF3)3", "what": "Oxidative addition in the gas: the metal inserts into the Si–H bond of SiH2Cl2.", "about": "One reaction of two uncharged molecules in the gas. The first is a precursor for atomic layer or chemical vapour deposition, a fragment of one or the product of its earlier exchanges, and the other a co-reactant, etchant, by-product or radical that it may meet. Such reactions run where doses overlap, and are only analogues of those on a surface. The reaction was listed by rule, so the same pair may react faster in another way, and its molecules may never have been made. Each is taken as a monomer, though some, such as BH3 and many of Al's, dimerise. Formulas show which atoms are joined, and no multiple bonds.", "method": {"program": "PySCF 2.15.1, in Gaussian basis sets with density fitting. Elements beyond Kr have scalar-relativistic core potentials, and lighter ones no relativity.", "search": "The learned potential OrbMol-v2 searched each molecule's shapes, conformers and spins. It sought the path from random guesses with the bonds half made, and by drawing the free molecules together, and followed each saddle down on both sides. Isomers of one complex are taken to interconvert freely.", "structures": "The lowest few forms of each molecule and the lowest path's saddles were relaxed in ωB97X-D3(BJ), in def2-TZVP with def2-SVP on C and H. So were that path's intermediates, and the reactants' complex and the deepest one where the potential binds them by over 34 kJ/mol, in one whole spin. That functional also gave the harmonic vibrations (by finite differences), the dipoles, the Mayer bond orders and the Hirshfeld charges, whose free atoms are spherical, spin-restricted Hartree–Fock ones.", "energies": "Single points on those structures in def2-TZVPD, with no counterpoise correction. ωB97M-V is the main method, and each molecule has the spin that is lowest in it. Open shells are unrestricted, and so is a singlet saddle, pair's complex or molecule with a partly filled d shell, where ωB97X-D3(BJ) finds that lower. Those states were tested for stability only in that functional, from which the others start. The d⁰ molecules of Cr, Ru and Os were tested too, unless a doubt says otherwise, but are taken as open shells only where all four functionals prefer that by 8 kJ/mol or more, since exact exchange favours it. Other singlet molecules are restricted and untested. r²SCAN has no exact exchange, and usually puts barriers too low. Spin–orbit coupling is left out, but for the levels of free O, OH and halogen atoms, which are from separate first-order PBE0 runs in our DFT code.", "thermal_terms": "Ideal gases at 1 bar, of rigid rotors with unscaled harmonic vibrations, each in one conformer. The entropy of modes under about 100 cm⁻¹ is damped by Grimme's formula. All the methods share these terms.", "rates": "Transition-state theory from the free reactants over each saddle, with Eckart's tunnelling. That is in series with their meeting, as hard spheres 5 Å across, and with the products' parting, by detailed balance with such a meeting (or for a single product, with its falling apart at kT/h). They're forward rates, in the limit of high pressure, with any complex in a steady state. An error of 10 kJ/mol changes one eightfold at 300 °C. The shared entropies' error can be tenfold too, and isn't in the spread."}, "known_errors": ["Against measurements on small molecules, ωB97M-V missed three of our five marks. Its reaction enthalpies are off by 7 kJ/mol on average (8%) in 27 cases with no transition metal, which passed, and by 20 (24%) in 14 with one, which missed. Its 16 rates of abstraction are off threefold on average, which passed. Its 12 other rates are off twentyfold, and their changes between like cases by 106%, which missed. The worst are its only two of transition metals: Ti(NMe2)4 with NH3 is ten million times too slow, for no known reason, and Fe(CO)4 with H2, which changes spin, 20,000 times too fast. Its 20 activation energies are off by 7 kJ/mol (42%), which missed. In that order CCSD(T), which lacks that Ti case, is off by 6%, 16%, elevenfold, eightfold and 21%. Four more cases have no calculated rate. Nearly all the rates are of silanes and germanes, and none is of Mo, W, Ru, Rh or Ir, nor of an exchange between centres, a silylation, an addition to an oxo or a transfer of O.", "In 47 random cases with a rate, most of them small, a separate search from other random starts gave one over ten times higher in 1 (2%), by 300,000 times, and over ten times lower in 2.", "DFT refines only the potential's lowest saddle for a stage, unless that fails. "], "molecules": {"RhH(PF3)3": {"spin": "singlet", "charges_e": ["Rh -0.06"], "dipole_D": 0.25, "symmetry_number": 2}, "SiH2Cl2": {"spin": "singlet", "reacting_bonds": ["Si–H 1.47 Å, order 0.94"], "charges_e": ["Si +0.35"], "dipole_D": 1.23, "symmetry_number": 2}, "RhH2(SiHCl2)(PF3)3": {"spin": "singlet", "reacting_bonds": ["Rh–Si 2.33 Å, order 0.90", "Rh–H 1.59 Å, order 0.79"], "charges_e": ["Rh +0.03"], "dipole_D": 3.11, "symmetry_number": 1}}, "the_parted_bond_in_the_product": "Si–H 2.41 Å, order 0.10", "reaction_enthalpy_at_298_K_kJ_mol": {"ωB97M-V": -103.5, "PW6B95-D3(BJ)": -88.5, "PBE0-D3(BJ)": -106.7, "r²SCAN-D4": -112.3, "range": "23.8 kJ/mol, 23% of their mean size", "signs": "agree"}, "of_which_zero_point_kJ_mol": 6.4, "reaction_entropy_at_298_K_J_mol_K": -191.5, "ωB97M-V_reaction_free_energy_at_1_bar_kJ_mol": {"100 °C": -31.4, "200 °C": -11.5, "300 °C": 8.4, "400 °C": 28.1}, "paths": [{"whole_spin": "singlet", "tries": 64, "path": "The lowest found. A lower one may exist.", "stages": [{"no_barrier": "On the potential the free reactants can fall together into the product with no barrier. ωB97X-D3(BJ) single points at 23 places on that approach, from +2 to -123 kJ/mol over those molecules in their lowest spins, show none over 4 kJ/mol, though one between two of them wouldn't show, and that functional and basis tend to bind more than ωB97M-V does."}]}], "rates": {"no_saddle": "The methods enter only by the reaction's free energy, so their agreement says nothing of the rate's error.", "°C": [100, 200, 300, 400], "log10_rate_constant_cm3_per_molecule_and_s": {"ωB97M-V": [-9.6, -9.6, -9.5, -9.5], "PW6B95-D3(BJ)": [-9.6, -9.6, -9.5, -9.7], "PBE0-D3(BJ)": [-9.6, -9.6, -9.5, -9.5], "r²SCAN-D4": [-9.6, -9.6, -9.5, -9.5], "range": [0.0, 0.0, 0.0, 0.2]}, "ωB97M-V_log10_chance_per_collision": [0.0, 0.0, 0.0, 0.0], "ωB97M-V_limited_at_300_°C_by": "the reactants' meeting, so this is only a ceiling, and the need to line up can make the real rate far lower"}, "doubts": ["A single product has to lose its energy in collisions, so at a reactor's low pressure the rate can be far lower, or the product may fall apart in another way."], "run_times": ["search over shapes, conformers and spins, with the learned potential OrbMol-v2, 3 runs (5 to 19 atoms): 13 to 74 s each on 4 vCPUs (AMD EPYC, Intel Xeon).", "ωB97X-D3(BJ) relaxations and vibrations, and single points in four functionals, in PySCF, 2 runs (14 to 19 atoms): 2,418 to 12,414 s each on 32 vCPUs (AMD EPYC).", "ωB97X-D3(BJ) relaxations and vibrations, and single points in four functionals, in PySCF (5 atoms): 66 s on 4 vCPUs (AMD EPYC).", "search for a reaction's path, with the learned potential OrbMol-v2 (19 atoms): 366 s on 16 vCPUs (Intel Xeon).", "ωB97X-D3(BJ) single points along a path, in PySCF (19 atoms): 3,765 s on 32 vCPUs (AMD EPYC)."]}